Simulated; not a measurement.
{"series": "Single impacts of Ar at 50 eV on bare Si(100), with buckled dimers (p(2×2)), aimed at point 2 of an evenly scattered sequence", "what_changes": "the angle from the normal", "about": "These values are gathered from the members' own records, and the series may have further members that aren't given here. A pair of members is compared in the methods that have both. The methods disagree on it if two put it in opposite orders, each by more than any stated margin, and it's otherwise too close to tell if one is within that margin. Signs are counted likewise. A percentage is null where the mean size is within the margin. Agreement between methods doesn't show that they're right.", "quantities": [{"quantity": "the share of its energy that the projectile takes away, in %", "methods_and_checks": ["Each value is from one trajectory of a neutral atom into a slab at rest, by Born–Oppenheimer dynamics in VASP in the functional that is named. It hasn't been checked against measurements. The periodic cells are small, which can change what leaves and the damage. Such cells were tested against much larger ones with Ar, on a learned potential. Where either cell lost an atom off its top, both lost as many in about 70%. The counts of broken bonds differed by 28% of their mean. Bonds are judged by distance."], "members": [{"member": "0°", "note": "In r²SCAN: The Ar is reflected, and keeps 1.96 eV (3.9% of its energy). Nothing else leaves within 377 fs. Once relaxed, atoms of the slab that have moved by over 1 Å: 8 Si (the deepest began 6.9 Å beneath the host's top), of which 4 took a like atom's place. The furthest move is 6.98 Å. Bonds between its remaining atoms that are broken: 15 Si–Si. New ones: 25 Si–Si (2.31 to 2.76 Å). Its own record lists a doubt.", "r²SCAN": 3.9}, {"member": "30°", "note": "In r²SCAN: The Ar is reflected, and keeps 6.80 eV (13.6% of its energy). Nothing else leaves within 397 fs. The impact reaches the slab's back, so the slab wasn't relaxed. Its own record lists a doubt.", "r²SCAN": 13.6}, {"member": "55°", "note": "In r²SCAN: The Ar is reflected, and keeps 1.06 eV (2.1% of its energy). Knocked off the top: Si. Once relaxed, atoms of the slab that have moved by over 1 Å: 3 Si (the deepest began 0.7 Å beneath the host's top), of which 1 took a like atom's place. The furthest move is 5.43 Å. Bonds between its remaining atoms that are broken: 4 Si–Si. New ones: 6 Si–Si (2.31 to 2.72 Å). Its own record lists a doubt.", "r²SCAN": 2.1}, {"member": "75°", "note": "In r²SCAN: The Ar is reflected, and keeps 38.34 eV (76.7% of its energy). Nothing else leaves within 573 fs. Once relaxed, the slab's remaining atoms are within 0.9 Å of their places, and no bond between them is broken or new.", "r²SCAN": 76.7}]}, {"quantity": "the projectile's greatest depth beneath the host's highest atom, in Å", "methods_and_checks": ["Each value is from one trajectory of a neutral atom into a slab at rest, by Born–Oppenheimer dynamics in VASP in the functional that is named. It hasn't been checked against measurements."], "members": [{"member": "0°", "note": "Its own record lists a doubt.", "r²SCAN": 2.8}, {"member": "30°", "note": "Its own record lists a doubt.", "r²SCAN": -0.04}, {"member": "55°", "note": "Its own record lists a doubt.", "r²SCAN": 0.03}, {"member": "75°", "r²SCAN": -1.25}]}, {"quantity": "the greatest kinetic energy of any of the slab's atoms, in eV", "methods_and_checks": ["Each value is from one trajectory of a neutral atom into a slab at rest, by Born–Oppenheimer dynamics in VASP in the functional that is named. It hasn't been checked against measurements."], "members": [{"member": "0°", "note": "Its own record lists a doubt.", "r²SCAN": 26.29}, {"member": "30°", "note": "Its own record lists a doubt.", "r²SCAN": 34.21}, {"member": "55°", "note": "Its own record lists a doubt.", "r²SCAN": 23.89}, {"member": "75°", "r²SCAN": 7.87}]}, {"quantity": "the potential energy at the step with the greatest force on the projectile, in eV", "methods_and_checks": ["Single points in VASP on structures from one r²SCAN trajectory for each member, counted from the slab at rest and the projectile far away. All the methods share those structures, and what an impact leaves is partly chance, so their agreement doesn't make a jump between members a trend. No such energy has been checked against a measurement."], "members": [{"member": "0°", "note": "Its own record lists a doubt.", "r²SCAN": 19.75, "r²SCAN+rVV10": 19.58, "PBEsol": 18.8, "RPBE": 20.37}, {"member": "30°", "note": "Its own record lists a doubt.", "r²SCAN": 20.62, "r²SCAN+rVV10": 20.49, "PBEsol": 20.07, "RPBE": 21.21, "HSE06": 20.65}, {"member": "55°", "note": "Its own record lists a doubt.", "r²SCAN": 22.29, "r²SCAN+rVV10": 22.12, "PBEsol": 21.01, "RPBE": 22.69}, {"member": "75°", "r²SCAN": 9.5, "r²SCAN+rVV10": 9.36, "PBEsol": 8.88, "RPBE": 9.97}], "agreement": {"margin": 0.2, "all methods": {"on_each_member's_sign": {"agree": 4, "disagree": 0}, "on_each_pair's_order": {"agree": 6, "disagree": 0}}, "r²SCAN+rVV10 against r²SCAN": {"on_each_member's_sign": {"agree": 4, "disagree": 0}, "on_each_pair's_order": {"agree": 6, "disagree": 0}, "mean_difference": -0.153, "mean_absolute_difference_as_percent_of_the_mean_size": 0.8, "mean_absolute_difference_in_changes_between_members_as_percent_of_their_mean_size": 0.4}, "PBEsol against r²SCAN": {"on_each_member's_sign": {"agree": 4, "disagree": 0}, "on_each_pair's_order": {"agree": 6, "disagree": 0}, "mean_difference": -0.85, "mean_absolute_difference_as_percent_of_the_mean_size": 4.7, "mean_absolute_difference_in_changes_between_members_as_percent_of_their_mean_size": 6.4}, "RPBE against r²SCAN": {"on_each_member's_sign": {"agree": 4, "disagree": 0}, "on_each_pair's_order": {"agree": 6, "disagree": 0}, "mean_difference": 0.52, "mean_absolute_difference_as_percent_of_the_mean_size": 2.9, "mean_absolute_difference_in_changes_between_members_as_percent_of_their_mean_size": 2.0}}}, {"quantity": "the lasting energy of the relaxed slab and of all that left it, in eV", "methods_and_checks": ["Single points in VASP on structures from one r²SCAN trajectory for each member, counted from the slab at rest and the projectile far away. All the methods share those structures, and what an impact leaves is partly chance, so their agreement doesn't make a jump between members a trend. No such energy has been checked against a measurement. The periodic cells are small, which can change what leaves and the damage. Such cells were tested against much larger ones with Ar, on a learned potential. Where either cell lost an atom off its top, both lost as many in about 70%. The counts of broken bonds differed by 28% of their mean. Bonds are judged by distance."], "members": [{"member": "0°", "note": "One k-point couples the damage to its periodic images, so each method's value includes +1.01 eV, by which a shifted 2×2 mesh changes r²SCAN's on the same structures. Its own record lists a doubt."}, {"member": "30°", "note": "The impact reaches the slab's back, so the slab wasn't relaxed. Its own record lists a doubt."}, {"member": "55°", "note": "One k-point couples the damage to its periodic images, so each method's value includes +0.59 eV, by which a shifted 2×2 mesh changes r²SCAN's on the same structures. Its own record lists a doubt.", "r²SCAN": 6.57, "r²SCAN+rVV10": 6.68, "PBEsol": 6.36, "RPBE": 5.86}, {"member": "75°", "note": "One k-point couples the damage to its periodic images, so each method's value includes +0.23 eV, by which a shifted 2×2 mesh changes r²SCAN's on the same structures.", "r²SCAN": 0.21, "r²SCAN+rVV10": 0.18, "PBEsol": 0.08, "RPBE": 0.36}]}]}